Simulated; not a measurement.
{"reaction": "Zn(C2H5)2 + Cl → Zn(C2H4)(C2H5) + HCl", "what": "Abstraction in the gas: Cl takes H from C.", "about": "One reaction of two uncharged molecules in the gas. The first is a precursor for atomic layer or chemical vapour deposition, a fragment of one or the product of its earlier exchanges, and the other a co-reactant, etchant, by-product or radical that it may meet. Such reactions run where doses overlap, and are only analogues of those on a surface. The reaction was listed by rule, so the same pair may react faster in another way, and its molecules may never have been made. Each is taken as a monomer, though some, such as BH3 and many of Al's, dimerise. Formulas show which atoms are joined, and no multiple bonds.", "method": {"program": "PySCF 2.15.1, in Gaussian basis sets with density fitting. Elements beyond Kr have scalar-relativistic core potentials, and lighter ones no relativity.", "search": "The learned potential OrbMol-v2 searched each molecule's shapes, conformers and spins. It sought the path from random guesses with the bonds half made, and by drawing the free molecules together, and followed each saddle down on both sides. Isomers of one complex are taken to interconvert freely.", "structures": "The lowest few forms of each molecule and the lowest path's saddles were relaxed in ωB97X-D3(BJ), in def2-TZVP with def2-SVP on C and H. So were that path's intermediates, and the reactants' complex and the deepest one where the potential binds them by over 34 kJ/mol, in one whole spin. That functional also gave the harmonic vibrations (by finite differences), the dipoles, the Mayer bond orders and the Hirshfeld charges, whose free atoms are spherical, spin-restricted Hartree–Fock ones.", "energies": "Single points on those structures in def2-TZVPD, with no counterpoise correction. ωB97M-V is the main method, and each molecule has the spin that is lowest in it. Open shells are unrestricted, and so is a singlet saddle, pair's complex or molecule with a partly filled d shell, where ωB97X-D3(BJ) finds that lower. Those states were tested for stability only in that functional, from which the others start. The d⁰ molecules of Cr, Ru and Os were tested too, unless a doubt says otherwise, but are taken as open shells only where all four functionals prefer that by 8 kJ/mol or more, since exact exchange favours it. Other singlet molecules are restricted and untested. r²SCAN has no exact exchange, and usually puts barriers too low. Spin–orbit coupling is left out, but for the levels of free O, OH and halogen atoms, which are from separate first-order PBE0 runs in our DFT code.", "CCSD(T)": "On restricted Hartree–Fock orbitals with a frozen core, in def2-TZVPP, plus MP2's change on going to def2-QZVPP. It isn't extrapolated to a complete basis. Transition metals' outer s and p shells, and the d shells of Ga to Br and In to I, are correlated in these valence bases with no counterpoise correction, which overbinds their saddles and complexes (by up to 26 kJ/mol, or 39%, in a few tests in MP2).", "thermal_terms": "Ideal gases at 1 bar, of rigid rotors with unscaled harmonic vibrations, each in one conformer. The entropy of modes under about 100 cm⁻¹ is damped by Grimme's formula. All the methods share these terms.", "rates": "Transition-state theory from the free reactants over each saddle, with Eckart's tunnelling. That is in series with their meeting, as hard spheres 5 Å across, and with the products' parting, by detailed balance with such a meeting (or for a single product, with its falling apart at kT/h). They're forward rates, in the limit of high pressure, with any complex in a steady state. An error of 10 kJ/mol changes one eightfold at 300 °C. The shared entropies' error can be tenfold too, and isn't in the spread."}, "known_errors": ["Against measurements on small molecules, ωB97M-V missed three of our five marks. Its reaction enthalpies are off by 7 kJ/mol on average (8%) in 27 cases with no transition metal, which passed, and by 20 (24%) in 14 with one, which missed. Its 16 rates of abstraction are off threefold on average, which passed. Its 12 other rates are off twentyfold, and their changes between like cases by 106%, which missed. The worst are its only two of transition metals: Ti(NMe2)4 with NH3 is ten million times too slow, for no known reason, and Fe(CO)4 with H2, which changes spin, 20,000 times too fast. Its 20 activation energies are off by 7 kJ/mol (42%), which missed. In that order CCSD(T), which lacks that Ti case, is off by 6%, 16%, elevenfold, eightfold and 21%. Four more cases have no calculated rate. Nearly all the rates are of silanes and germanes, and none is of Mo, W, Ru, Rh or Ir, nor of an exchange between centres, a silylation, an addition to an oxo or a transfer of O.", "In 47 random cases with a rate, most of them small, a separate search from other random starts gave one over ten times higher in 1 (2%), by 300,000 times, and over ten times lower in 2.", "DFT refines only the potential's lowest saddle for a stage, unless that fails. "], "molecules": {"Zn(C2H5)2": {"spin": "singlet", "reacting_bonds": ["C–H 1.10 Å, order 0.98"], "charges_e": ["Zn +0.48", "C -0.14"], "dipole_D": 0.13, "symmetry_number": 2}, "Cl": {"spin": "doublet", "dipole_D": 0.0, "symmetry_number": 1}, "Zn(C2H4)(C2H5)": {"spin": "doublet", "charges_e": ["Zn +0.46"], "dipole_D": 0.28, "symmetry_number": 1}, "HCl": {"spin": "singlet", "reacting_bonds": ["Cl–H 1.28 Å, order 0.99"], "charges_e": ["Cl -0.13"], "dipole_D": 1.26, "symmetry_number": 1}}, "reaction_enthalpy_at_298_K_kJ_mol": {"ωB97M-V": -42.4, "PW6B95-D3(BJ)": -47.0, "PBE0-D3(BJ)": -48.0, "r²SCAN-D4": -60.4, "CCSD(T)": -37.9, "range": "22.5 kJ/mol, 48% of their mean size", "signs": "agree"}, "of_which_zero_point_kJ_mol": -19.6, "reaction_entropy_at_298_K_J_mol_K": 24.3, "ωB97M-V_reaction_free_energy_at_1_bar_kJ_mol": {"100 °C": -51.6, "200 °C": -54.3, "300 °C": -57.2, "400 °C": -60.1}, "paths": [{"whole_spin": "doublet", "tries": 88, "path": "The lowest found. A lower one may exist.", "stages": [{"no_barrier": "On the potential the free products can fall together into the reactants' complex with no barrier. ωB97X-D3(BJ) single points at 20 places on that approach, from +4 to -191 kJ/mol over those molecules in their lowest spins, show none over 4 kJ/mol, though one between two of them wouldn't show, and that functional and basis tend to bind more than ωB97M-V does."}], "lowest_complexes_found": [{"what": "the reactants' complex", "enthalpy_over_the_free_reactants_at_298_K_kJ_mol": {"ωB97M-V": -206.1, "PW6B95-D3(BJ)": -213.0, "PBE0-D3(BJ)": -214.6, "r²SCAN-D4": -232.3, "range": "26.2 kJ/mol, 12% of their mean size", "signs": "agree"}, "entropy_at_298_K_J_mol_K": -101.4, "parting": ["C–H 1.10 Å, order 0.96"], "forming": ["Cl–H 3.18 Å, order 0.00"], "other_bonds_between_the_two": ["Zn–Cl 2.14 Å, order 0.98"], "charge_on_the_first_reactants_atoms_e": 0.35, "spin_on_them": 0.97}]}], "rates": {"no_saddle": "The methods enter only by the reaction's free energy, so their agreement says nothing of the rate's error.", "°C": [100, 200, 300, 400], "log10_rate_constant_cm3_per_molecule_and_s": {"hard spheres": [-9.4, -9.3, -9.3, -9.2]}, "ωB97M-V_log10_chance_per_collision": [0.0, 0.0, 0.0, 0.0], "ωB97M-V_limited_at_300_°C_by": "the reactants' meeting, so this is only a ceiling, and the need to line up can make the real rate far lower"}, "doubts": ["Some of these results are doubtful; see the notes after them."], "notes_on_the_results": {"doubts": ["At 100 °C and 1 bar a complex's free energy in ωB97M-V is 116 kJ/mol under both the free reactants' and the products'. So once collisions have cooled it the pair can be held there, and the products may come far more slowly than this rate, which counts only free reactants."]}, "run_times": ["search over shapes, conformers and spins, with the learned potential OrbMol-v2, 3 runs (2 to 15 atoms): 10 to 35 s each on 4 vCPUs (AMD EPYC, Intel Xeon).", "ωB97X-D3(BJ) relaxations and vibrations, and single points in four functionals, in PySCF (15 atoms): 303 s on 8 vCPUs (AMD EPYC).", "ωB97X-D3(BJ) relaxations and vibrations, and single points in four functionals, in PySCF, 3 runs (1 to 14 atoms): 4 to 999 s each on 4 vCPUs (AMD EPYC, Intel Xeon).", "search for a reaction's path, with the learned potential OrbMol-v2 (16 atoms): 260 s on 16 vCPUs (Intel Xeon).", "ωB97X-D3(BJ) single points along a path, in PySCF (16 atoms): 516 s on 8 vCPUs (AMD EPYC).", "ωB97X-D3(BJ) relaxation of a complex, its vibrations, and single points in four functionals, in PySCF (16 atoms): 874 s on 8 vCPUs (AMD EPYC).", "CCSD(T) in a triple-zeta basis, and MP2 in that and a quadruple-zeta one, in PySCF (15 atoms): 1,568 s on 16 vCPUs (AMD EPYC).", "CCSD(T) in a triple-zeta basis, and MP2 in that and a quadruple-zeta one, in PySCF, 2 runs (1 to 2 atoms): 4 s each on 4 vCPUs (AMD EPYC).", "CCSD(T) in a triple-zeta basis, and MP2 in that and a quadruple-zeta one, in PySCF (14 atoms): 4,514 s on 32 vCPUs (AMD EPYC)."]}